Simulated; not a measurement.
{"formula": "GdTeAt", "space_group": "Pmmn", "property": "altermagnetism and spin splitting", "method": {"name": "r²SCAN+rVV10", "program": "dft", "known_error": "Its classing of a given order agreed with a second analysis for all 137 antiferromagnets in our tests, so it is as sure as the calculated order and structure."}, "notes": ["These values belong to the calculated collinear order, which may well not be the real one, and another order would have others.", "The values leave out spin–orbit coupling.", "The remaining notes are on the crystal's structure and ground state.", "Nearly all the compounds of At from which the hull is built are copies of like elements' compounds, so a missing competing phase is likelier than usual.", "Spin–orbit coupling, left out unless a result names it, is strong in At. In our r²SCAN tests it raised four astatides' formation energies by 0.2 eV per At atom, lowered KAtF₄'s by as much, and narrowed the astatides' gaps by up to 0.9 eV.", "The gap in r²SCAN+rVV10 is typically 20 to 30% too narrow, by our tests.", "With spin–orbit coupling a gap in r²SCAN+rVV10 is usually too narrow, so it needn't be nearer the real one than the gap without.", "r²SCAN+rVV10 can choose the wrong magnetic order, or give one to a crystal that really has none."], "caution": "The crystal's structure or ground state is in some doubt; see the notes after the results.", "values": {"is_altermagnet": false, "largest_spin_moment_within_a_sphere_μB": 7.03}, "structure": {"origin_choice": 2, "cell": {"a": 4.412, "b": 6.151, "c": 8.878}, "sites": [["Gd", "2a", 0.25, 0.25, 0.1317], ["Te", "2b", 0.25, 0.75, 0.114], ["At", "2b", 0.25, 0.75, 0.615]], "relaxed_in": "r²SCAN+rVV10", "starting_structure": "a guess, made by putting other elements into another crystal's structure, with its cell estimated from like compounds, by learned potentials and a fit to DFT's volumes"}, "ground_state": {"method": "r²SCAN+rVV10", "program": "dft", "energy_above_hull_meV_per_atom": 4, "magnetic_order": "antiferromagnetic"}, "notes_on_the_results": {"notes": ["In the calculated order, spins are opposed in all of the Gd–Gd pairs at 4.41 Å and in half at 4.45 Å. The real crystal's pattern can be another.", "It isn't an altermagnet, since a translation takes one spin's atoms to the other's, which makes the two spins' bands the same at every k-point. None of the orders that were searched is one.", "The remaining notes are on the crystal's structure and ground state.", "The crystal's relaxation moved far from the starting structure."]}}